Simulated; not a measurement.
{"material": "R-3m CsICl₂(10-11) on Pa-3 RuTe₂(110)", "family": "junctions of semiconductors and insulators", "design": {"substrate": "RuTe2", "film": "CsICl2", "fit": 1}, "method": "One abrupt interface between two stoichiometric slabs in vacuum, at 0 K, with the film strained to the substrate. Indices are on the axes of each space group's standard setting. Each crystal was relaxed beforehand in r²SCAN+rVV10 in VASP. The learned potential PET-MAD ranked its faces and endings, and with D3 chose the arrangement, and but for magnetic metals and some other magnets set the film's thinning and inner displacements and each slab's far face, which DFT holds as they are. r²SCAN+rVV10 in our DFT code (PAW, 480 eV, dipole correction) relaxed up to 6 Å on each side of the interface, and the same atoms of each slab alone, for up to three pairs of endings. The values are those of the pair with the highest work of separation less the cost of its two cuts, which is the potential's less what the bare slabs gain in DFT. Band edges are those of the unstrained bulk crystals in HSE06, plus any spin–orbit shift from r²SCAN in VASP, lined up by the atoms' potentials in each slab's middle, and followed to the interface along any field there.", "check_against_measurements": {"summary": "The valence offsets were compared with published measurements on 103 pairs, whatever face was measured, and the conduction offsets on 40, many of them derived from measured gaps. They were 0.91 and 0.93 eV off (root mean square). Half of the valence offsets were within 0.38 eV, but 19 missed by over 1 eV, and the worst by 3.9 eV. Sorted afterwards, those with a face that is said to be made neutral by a partly filled plane, or with a warning of a field, did no better than predicting no change, and those with a gap of over 6 eV were about 1.2 eV off. The work and the dipole are unchecked. About a fifth of the library was added after this comparison: most of its magnets, ordered alloys and semimetals, every crystal of over 24 atoms, and those with Pr, Nd or a noble gas.", "properties": {"valence offset": {"bar": "missed, with a mean error in a change of 0.92 eV, against a bar of 0.35 and 1.76 for predicting no change", "least_change_taken_as_resolved": "0.95 eV"}, "conduction offset": {"bar": "missed, with a mean error in a change of 0.70 eV, against a bar of 0.35 and 1.42 for predicting no change", "least_change_taken_as_resolved": "0.95 eV"}}}, "warnings": ["Nothing tests how far the two crystals would react in time, or whether this interface could be grown. Other faces, endings or oxygen contents can give very different values."], "caution": "Some of these results are doubtful; see the notes after them.", "substrate": {"formula": "RuTe2", "space_group": "Pa-3", "lattice_lengths_A": [6.417, 6.417, 6.417], "face": "(110)", "cells_in_the_ending": 1, "outer_planes_before_relaxing": "Te, Ru₂Te₂ at 1.1 Å, Te₂ at 2.3 Å (the cut goes through a plane of Te₂, and leaves it partly filled, with Te)", "on_the_relaxed_bare_face": "each element's outermost atom lies at a depth of 0.0 Å for Te and 1.2 Å for Ru", "hse06_gap_eV": 0.7, "r2scan_rvv10_gap_without_spin_orbit_coupling_eV": 0.26, "spin_orbit_coupling_included": true, "bare_ionisation_energy_eV": 5.6, "bare_electron_affinity_eV": 4.9}, "film": {"formula": "CsICl2", "space_group": "R-3m", "lattice_lengths_A": [6.236, 6.236, 12.248], "face": "(10-11)", "cells_in_the_ending": 2, "outer_planes_before_relaxing": "Cl, I at 1.0 Å, Cl at 2.1 Å", "on_the_relaxed_bare_face": "each element's outermost atom lies at a depth of 0.0 Å for Cl, 0.8 Å for I and 3.1 Å for Cs", "note": "The lattice lengths are the unstrained crystal's, and the bare levels the strained film's.", "hse06_gap_eV": 3.21, "r2scan_rvv10_gap_without_spin_orbit_coupling_eV": 2.47, "spin_orbit_coupling_included": true, "bare_ionisation_energy_eV": 7.7, "bare_electron_affinity_eV": 4.5}, "fit": "4 cells of CsICl₂(10-11) on 2 of RuTe₂(110), with [1-10-1] along [1-11], in 116.5 Å² and 184 atoms; the film is strained by +2.9% and +1.7% in the plane and −0.9% along its normal", "values": {"valence_offset_eV": -1.13, "conduction_offset_eV": 1.38, "work_of_separation_J_per_m2": 1.18, "shortest_distance_across_A": 2.42, "interface_dipole_eV": 0.98, "alignment": "straddling (type I), with the lower conduction edge in RuTe₂ and the higher valence edge in RuTe₂"}, "standard_errors": {}, "definitions": {"valence_offset_eV": "The film's valence edge less the substrate's.", "conduction_offset_eV": "The film's conduction edge less the substrate's.", "work_of_separation_J_per_m2": "The energy to part the interface into two relaxed slabs, with the film still strained.", "shortest_distance_across_A": "The shortest distance between an atom of the substrate and one of the film.", "interface_dipole_eV": "How far joining raises the film's levels against the substrate's, from where a common vacuum level puts them."}, "search": ["the learned potential PET-MAD, with D3's dispersion, relaxed 64 placings of 2 pairs of endings, and has a work of separation of 1.13 J/m² for this one", "RuTe₂ ends, before relaxing and in one cell of its face, in Te, Ru₂Te₂ at 1.1 Å, Te₂ at 2.3 Å (the cut goes through a plane of Te₂, and leaves it partly filled, with Te)", "CsICl₂(10-11) is made neutral by a partly filled outer plane, and ends, before relaxing and in 2 cells of its face, in Cl, I at 1.0 Å, Cl at 2.1 Å"], "other_endings": ["in the same DFT with CsICl₂ ending in I, Cl₂ at 1.0 Å, Cs₂ at 2.5 Å, which ranks 0.20 J/m² behind: valence offset −0.94 eV, conduction offset +1.57 eV, dipole +1.16 eV and work of separation 0.95 J/m², with a bare ionisation energy of 7.70 eV for CsICl₂ and Cl–Ru nearest across (its joined cell's furthest atom, of I, moved 4.57 Å; less sure, for next to no gap in the joined cell, states deep in a bare slab's gap, a rearranged joined cell, a rearranged bare slab and the start of a reaction or of mixing)"], "bonding": "shortest distance across 2.42 Å (Cl–Ru, the film's atom first); contacts within 1.17 times their covalent radii and 0.7 Å of both atoms' shortest: Cl–Ru 3.4 per nm² at 2.42–2.50 Å, I–Ru 1.7 per nm² at 2.77–2.78 Å, I–Te 0.9 per nm² at 3.08 Å, Cs–Te 3.4 per nm² at 3.71–4.03 Å", "structure": {"cell_A": [[6.417, 9.075, 0.0], [-6.417, 9.075, 0.0], [0.0, 0.0, 57.6]], "symbols": "Te Ru Ru Te Te Te Te Ru Ru Te Te Te Te Ru Ru Te Te Te Te Ru Ru Te Te Te Te Ru Ru Te Te Te Te Ru Ru Te Te Te Te Ru Ru Te Te Te Te Ru Ru Te Te Te Te Ru Ru Te Te Te Te Ru Ru Te Te Te Te Ru Ru Te Te Te Te Ru Ru Te Te Te Te Ru Ru Te Te Te Te Ru Ru Te Te Te Te Ru Ru Te Te Te Te Ru Ru Te Te Te Te Ru Ru Te Te Te Te Ru Ru Te Te Te Te Ru Ru Te Te Te Te Ru Ru Te Te Te Cl I Cl Cs Cs Cl Cl I I Cl Cl Cs Cs Cl Cl I I Cl Cl Cs Cs Cl Cl I I Cl Cl Cs Cs Cl I Cl Cl I Cl Cs Cs Cl Cl I I Cl Cl Cs Cs Cl Cl I I Cl Cl Cs Cs Cl Cl I I Cl Cl Cs Cs Cl I Cl", "substrate_atoms": 120, "positions_from_the_learned_potential_A": [[-3.53, 9.02, 7.02], [-3.21, 11.26, 8.29], [3.14, 6.89, 8.35], [-0.72, 10.19, 8.08], [0.91, 3.41, 8.12], [-2.34, 13.63, 9.16], [0.74, 6.81, 9.19], [6.41, 9.07, 10.4], [0.02, 4.54, 10.41], [-4.05, 10.22, 10.44], [4.03, 7.93, 10.46], [-0.82, 11.35, 11.5], [2.41, 4.55, 11.53], [3.21, 6.81, 12.67], [-3.21, 11.34, 12.67], [-0.81, 14.73, 12.67], [0.81, 7.96, 12.67], [-2.39, 9.07, 13.79], [0.81, 2.27, 13.82], [-0.0, 4.54, 14.94], [-0.0, 0.0, 14.94], [2.39, 5.69, 14.94], [-2.39, 12.46, 14.94], [-0.81, 15.88, 16.06], [-4.02, 9.07, 16.09], [-3.21, 11.34, 17.21], [3.21, 6.81, 17.21], [-0.81, 10.19, 17.21], [0.81, 3.42, 17.21], [-2.39, 13.61, 18.33], [0.81, 6.81, 18.36], [-0.0, 0.0, 19.48], [-0.0, 4.54, 19.48], [-4.02, 10.23, 19.48], [4.02, 7.92, 19.48], [-0.81, 11.34, 20.6], [2.39, 4.54, 20.63], [3.21, 6.81, 21.75], [-3.21, 11.34, 21.75], [-0.81, 14.73, 21.75], [0.81, 7.96, 21.75], [-2.39, 9.07, 22.86], [0.81, 2.27, 22.9], [0.0, 4.54, 24.0], [0.0, 18.14, 24.0], [2.4, 5.69, 24.02], [-2.39, 12.48, 23.99], [-0.78, 15.88, 25.18], [-4.03, 9.06, 25.17], [-3.21, 11.37, 26.23], [3.22, 6.78, 26.32], [-0.81, 10.19, 26.28], [0.78, 3.4, 26.26], [-2.46, 13.59, 27.36], [0.84, 6.81, 27.53], [0.01, 0.1, 28.5], [-0.13, 4.42, 28.49], [-3.89, 10.26, 28.49], [4.07, 7.95, 28.59], [-0.92, 11.27, 29.67], [2.89, 9.02, 7.02], [3.2, 11.26, 8.29], [-3.27, 6.89, 8.35], [-0.72, 1.11, 8.08], [0.91, 12.49, 8.12], [-2.34, 4.56, 9.16], [0.74, 15.89, 9.19], [-0.01, 9.07, 10.4], [0.02, 13.62, 10.41], [2.37, 10.22, 10.44], [-2.39, 7.93, 10.46], [-0.82, 2.28, 11.5], [2.41, 13.62, 11.53], [-3.21, 6.81, 12.67], [3.21, 11.34, 12.67], [-0.81, 5.66, 12.67], [-5.6, 7.96, 12.67], [4.02, 9.07, 13.79], [0.81, 11.34, 13.82], [0.0, 13.61, 14.94], [0.0, 9.07, 14.94], [2.39, 14.76, 14.94], [-2.39, 3.39, 14.94], [-0.81, 6.81, 16.06], [2.39, 9.07, 16.09], [3.21, 11.34, 17.21], [-3.21, 6.81, 17.21], [5.6, 10.19, 17.21], [0.81, 12.49, 17.21], [-2.39, 4.54, 18.33], [0.81, 15.88, 18.36], [0.0, 9.07, 19.48], [0.0, 13.61, 19.48], [2.39, 10.23, 19.48], [-2.39, 7.92, 19.48], [-0.81, 2.27, 20.6], [2.39, 13.61, 20.63], [-3.21, 6.81, 21.75], [3.21, 11.34, 21.75], [-0.81, 5.66, 21.75], [-5.6, 7.96, 21.75], [4.02, 9.07, 22.86], [0.81, 11.34, 22.9], [0.01, 13.62, 24.0], [0.0, 9.07, 24.01], [-4.02, 5.69, 24.03], [-2.4, 3.4, 24.0], [-0.78, 6.81, 25.19], [2.39, 9.07, 25.17], [3.2, 11.38, 26.26], [-3.19, 6.78, 26.32], [5.59, 10.18, 26.26], [0.77, 12.5, 26.3], [-2.41, 4.52, 27.38], [0.82, 15.88, 27.52], [0.02, 9.18, 28.54], [-0.21, 13.52, 28.52], [2.52, 10.26, 28.51], [-2.35, 7.95, 28.59], [-0.91, 2.2, 29.65], [-5.25, 8.88, 50.58], [0.85, 15.61, 49.78], [0.52, 13.17, 48.81], [-2.71, 5.26, 47.36], [0.9, 10.05, 47.35], [0.7, 15.68, 45.84], [0.71, 6.47, 46.21], [0.68, 13.31, 44.86], [-2.51, 8.7, 45.06], [0.69, 10.95, 43.92], [-2.52, 6.41, 43.92], [0.68, 16.68, 42.47], [0.68, 7.61, 42.47], [0.67, 13.34, 41.03], [-2.54, 8.8, 41.03], [0.68, 10.99, 40.02], [-2.53, 6.45, 40.02], [0.69, 8.63, 39.02], [-5.73, 8.63, 39.02], [0.68, 14.36, 37.57], [-2.53, 9.82, 37.57], [0.67, 11.02, 36.13], [-2.54, 6.48, 36.13], [0.69, 8.69, 35.1], [-5.75, 8.67, 35.12], [0.7, 6.34, 34.08], [0.65, 15.4, 34.11], [3.72, 7.53, 32.65], [-2.35, 7.55, 32.7], [2.08, 4.31, 29.57], [-5.68, 8.53, 31.1], [-1.08, 14.44, 30.6], [-2.04, 4.34, 50.58], [4.06, 11.08, 49.78], [3.73, 8.64, 48.81], [0.5, 0.72, 47.36], [-2.31, 14.59, 47.35], [3.91, 11.14, 45.84], [-2.5, 11.0, 46.21], [3.89, 8.78, 44.86], [0.7, 4.17, 45.06], [3.9, 6.41, 43.92], [0.69, 1.87, 43.92], [3.89, 12.14, 42.47], [-2.53, 12.14, 42.47], [3.88, 8.8, 41.03], [0.67, 4.27, 41.03], [3.89, 6.45, 40.02], [0.68, 1.91, 40.02], [-2.52, 13.16, 39.02], [-2.52, 4.09, 39.02], [3.89, 9.82, 37.57], [0.68, 5.29, 37.57], [3.88, 6.48, 36.13], [0.67, 1.94, 36.13], [-2.54, 13.25, 35.05], [-2.52, 4.2, 34.98], [-2.55, 10.92, 33.91], [3.9, 10.98, 33.79], [0.61, 12.14, 32.96], [0.77, 3.11, 32.84], [-0.88, 5.38, 30.59], [2.2, 13.57, 29.88], [0.68, 8.52, 30.83]], "relaxed_positions_A": [[-3.53, 9.02, 7.02], [-3.21, 11.26, 8.29], [3.14, 6.89, 8.35], [-0.72, 10.19, 8.08], [0.91, 3.41, 8.12], [-2.34, 13.63, 9.16], [0.74, 6.81, 9.19], [6.41, 9.07, 10.4], [0.02, 4.54, 10.41], [-4.05, 10.22, 10.44], [4.03, 7.93, 10.46], [-0.82, 11.35, 11.5], [2.41, 4.55, 11.53], [3.21, 6.81, 12.67], [-3.21, 11.34, 12.67], [-0.81, 14.73, 12.67], [0.81, 7.96, 12.67], [-2.39, 9.07, 13.79], [0.81, 2.27, 13.82], [0.0, 4.54, 14.94], [0.0, 0.0, 14.94], [2.39, 5.69, 14.94], [-2.39, 12.46, 14.94], [-0.81, 15.88, 16.06], [-4.02, 9.07, 16.09], [-3.21, 11.34, 17.21], [3.21, 6.81, 17.21], [-0.81, 10.19, 17.21], [0.81, 3.42, 17.21], [-2.39, 13.61, 18.33], [0.81, 6.81, 18.36], [0.0, 0.0, 19.48], [0.0, 4.54, 19.48], [-4.02, 10.23, 19.48], [4.02, 7.92, 19.48], [-0.81, 11.34, 20.6], [2.39, 4.54, 20.63], [3.21, 6.81, 21.75], [-3.21, 11.34, 21.75], [-0.81, 14.73, 21.75], [0.81, 7.96, 21.75], [-2.39, 9.07, 22.86], [0.81, 2.27, 22.9], [-0.0, 4.55, 24.01], [-0.0, 18.14, 24.01], [2.39, 5.7, 24.02], [-2.39, 12.48, 23.99], [-0.79, 15.88, 25.17], [-4.03, 9.06, 25.17], [-3.23, 11.38, 26.25], [3.22, 6.77, 26.34], [-0.81, 10.19, 26.28], [0.76, 3.41, 26.26], [-2.47, 13.6, 27.34], [0.83, 6.82, 27.54], [0.0, 0.1, 28.52], [-0.17, 4.41, 28.5], [-3.87, 10.28, 28.47], [4.09, 7.94, 28.6], [-1.01, 11.25, 29.67], [2.89, 9.02, 7.02], [3.2, 11.26, 8.29], [-3.27, 6.89, 8.35], [-0.72, 1.11, 8.08], [0.91, 12.49, 8.12], [-2.34, 4.56, 9.16], [0.74, 15.89, 9.19], [-0.01, 9.07, 10.4], [0.02, 13.62, 10.41], [2.37, 10.22, 10.44], [-2.39, 7.93, 10.46], [-0.82, 2.28, 11.5], [2.41, 13.62, 11.53], [-3.21, 6.81, 12.67], [3.21, 11.34, 12.67], [-0.81, 5.66, 12.67], [-5.6, 7.96, 12.67], [4.02, 9.07, 13.79], [0.81, 11.34, 13.82], [0.0, 13.61, 14.94], [0.0, 9.07, 14.94], [2.39, 14.76, 14.94], [-2.39, 3.39, 14.94], [-0.81, 6.81, 16.06], [2.39, 9.07, 16.09], [3.21, 11.34, 17.21], [-3.21, 6.81, 17.21], [5.6, 10.19, 17.21], [0.81, 12.49, 17.21], [-2.39, 4.54, 18.33], [0.81, 15.88, 18.36], [0.0, 9.07, 19.48], [0.0, 13.61, 19.48], [2.39, 10.23, 19.48], [-2.39, 7.92, 19.48], [-0.81, 2.27, 20.6], [2.39, 13.61, 20.63], [-3.21, 6.81, 21.75], [3.21, 11.34, 21.75], [-0.81, 5.66, 21.75], [-5.6, 7.96, 21.75], [4.02, 9.07, 22.86], [0.81, 11.34, 22.9], [-0.0, 13.62, 24.01], [0.0, 9.07, 24.02], [-4.02, 5.7, 24.03], [-2.4, 3.41, 24.0], [-0.78, 6.81, 25.18], [2.39, 9.07, 25.17], [3.19, 11.38, 26.26], [-3.19, 6.78, 26.34], [5.6, 10.19, 26.26], [0.76, 12.5, 26.3], [-2.43, 4.53, 27.38], [0.81, 15.9, 27.52], [-0.0, 9.18, 28.55], [-0.26, 13.5, 28.53], [2.54, 10.28, 28.49], [-2.32, 7.94, 28.6], [-0.98, 2.18, 29.65], [-5.22, 8.89, 50.53], [0.89, 15.63, 49.73], [0.56, 13.19, 48.75], [-2.67, 5.27, 47.31], [0.93, 10.07, 47.29], [0.73, 15.7, 45.78], [0.74, 6.48, 46.16], [0.71, 13.33, 44.81], [-2.47, 8.72, 45.01], [0.72, 10.96, 43.86], [-2.49, 6.43, 43.86], [0.71, 16.7, 42.42], [0.71, 7.62, 42.42], [0.71, 13.36, 40.97], [-2.5, 8.82, 40.97], [0.71, 11.0, 39.97], [-2.5, 6.46, 39.97], [0.72, 8.64, 38.97], [-5.7, 8.64, 38.97], [0.71, 14.38, 37.52], [-2.5, 9.84, 37.52], [0.71, 11.03, 36.08], [-2.5, 6.5, 36.08], [0.72, 8.67, 35.07], [-5.72, 8.65, 35.09], [0.71, 6.33, 34.09], [0.7, 15.37, 34.14], [3.68, 7.54, 32.54], [-2.31, 7.58, 32.61], [2.06, 4.31, 29.54], [-5.7, 8.47, 31.1], [-1.11, 14.38, 30.65], [-2.01, 4.36, 50.53], [4.1, 11.09, 49.73], [3.77, 8.65, 48.75], [0.53, 0.73, 47.31], [-2.27, 14.6, 47.29], [3.94, 11.16, 45.78], [-2.47, 11.02, 46.16], [3.92, 8.79, 44.81], [0.73, 4.18, 45.01], [3.93, 6.43, 43.86], [0.72, 1.89, 43.86], [3.92, 12.16, 42.42], [-2.5, 12.16, 42.42], [3.91, 8.82, 40.97], [0.71, 4.28, 40.97], [3.92, 6.46, 39.97], [0.71, 1.93, 39.97], [-2.49, 13.18, 38.97], [-2.49, 4.1, 38.97], [3.92, 9.84, 37.52], [0.71, 5.3, 37.52], [3.91, 6.5, 36.08], [0.71, 1.96, 36.08], [-2.51, 13.25, 35.03], [-2.49, 4.18, 34.96], [-2.51, 10.9, 33.98], [3.93, 10.95, 33.86], [0.63, 12.08, 32.89], [0.83, 3.08, 32.76], [-0.88, 5.33, 30.63], [2.17, 13.58, 29.86], [0.65, 8.53, 30.87]], "largest_force_eV_per_A": 0.045}, "notes_on_the_results": {"warnings": ["Alone, the slab of RuTe₂ has states deep in its gap, as a face that isn't fully reconstructed does. Its bare levels, the dipole and the work may therefore be far from a real surface's, and so may the line-up where the crystals hardly bond.", "CsICl₂'s bare levels, and so the dipole, are those of its partly filled plane, and may be far from a real surface's. So may the line-up, where the crystals hardly bond.", "The joined cell has next to no gap in r²SCAN, so the offsets depend on how the states there are filled.", "The joined cell has rearranged, moving an atom of Cl in CsICl₂ by 5.1 Å, and another search could end elsewhere.", "The crystals have begun to react or mix, and the values include that. These atoms have lost at least half of their shortest bonds to their own crystal, and are bonded to the other: 4 Cl of CsICl₂ (from I to Ru) and 2 I of CsICl₂ (from Cl to Ru)."]}, "run_times": ["structure search with the learned potential PET-MAD and D3 (184 atoms): 550 s on 16 vCPUs (AMD EPYC).", "r²SCAN+rVV10 potentials and edges of a bulk crystal in our DFT code, 2 runs (4 to 12 atoms): 6 to 9 s each on 16 vCPUs (AMD EPYC, Intel Xeon).", "HSE06 band edges of a bulk crystal in our DFT code, 2 runs (4 to 12 atoms): 6 to 16 s each on 16 vCPUs (AMD EPYC, Intel Xeon).", "r²SCAN+rVV10 relaxation of a slab in our DFT code, 5 runs (64 to 184 atoms): 59 to 807 s each on 16 vCPUs (AMD EPYC, Intel Xeon).", "r²SCAN+rVV10 single point of a slab in our DFT code, 5 runs (64 to 184 atoms): 42 to 312 s each on 16 vCPUs (AMD EPYC)."]}